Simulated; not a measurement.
{"material": "C2/m AlNbO₄(20-1) on P3₁21 Te(10-10)", "family": "junctions of semiconductors and insulators", "design": {"substrate": "Te", "film": "AlNbO4", "fit": 1}, "method": "One abrupt interface between two stoichiometric slabs in vacuum, at 0 K, with the film strained to the substrate. Indices are on the axes of each space group's standard setting. Each crystal was relaxed beforehand in r²SCAN+rVV10 in VASP. The learned potential PET-MAD ranked its faces and endings, and with D3 chose the arrangement, and but for magnetic metals and some other magnets set the film's thinning and inner displacements and each slab's far face, which DFT holds as they are. r²SCAN+rVV10 in our DFT code (PAW, 480 eV, dipole correction) relaxed up to 6 Å on each side of the interface, and the same atoms of each slab alone, for up to three pairs of endings. The values are those of the pair with the highest work of separation less the cost of its two cuts, which is the potential's less what the bare slabs gain in DFT. Band edges are those of the unstrained bulk crystals in HSE06, plus any spin–orbit shift from r²SCAN in VASP, lined up by the atoms' potentials in each slab's middle, and followed to the interface along any field there.", "check_against_measurements": {"summary": "The valence offsets were compared with published measurements on 103 pairs, whatever face was measured, and the conduction offsets on 40, many of them derived from measured gaps. They were 0.91 and 0.93 eV off (root mean square). Half of the valence offsets were within 0.38 eV, but 19 missed by over 1 eV, and the worst by 3.9 eV. Sorted afterwards, those with a face that is said to be made neutral by a partly filled plane, or with a warning of a field, did no better than predicting no change, and those with a gap of over 6 eV were about 1.2 eV off. The work and the dipole are unchecked. About a fifth of the library was added after this comparison: most of its magnets, ordered alloys and semimetals, every crystal of over 24 atoms, and those with Pr, Nd or a noble gas.", "properties": {"valence offset": {"bar": "missed, with a mean error in a change of 0.92 eV, against a bar of 0.35 and 1.76 for predicting no change", "least_change_taken_as_resolved": "0.95 eV"}, "conduction offset": {"bar": "missed, with a mean error in a change of 0.70 eV, against a bar of 0.35 and 1.42 for predicting no change", "least_change_taken_as_resolved": "0.95 eV"}}}, "known_limit": "Our DFT code often warns that a k-mesh, which is shifted off Γ, lacks the crystal's symmetry. For 107 bulk crystals with that warning, the HSE06 gaps were within 0.1 eV of VASP's. Its effect on the slabs is untested.", "warnings": ["Nothing tests how far the two crystals would react in time, or whether this interface could be grown. Other faces, endings or oxygen contents can give very different values."], "caution": "Some of these results are doubtful; see the notes after them.", "substrate": {"formula": "Te", "space_group": "P3_121", "lattice_lengths_A": [4.467, 4.467, 5.95], "face": "(10-10)", "cells_in_the_ending": 1, "outer_planes_before_relaxing": "Te, Te at 1.0 Å, Te at 2.1 Å", "hse06_gap_eV": 0.41, "r2scan_rvv10_gap_without_spin_orbit_coupling_eV": 0.34, "spin_orbit_coupling_included": true, "bare_ionisation_energy_eV": 4.7, "bare_electron_affinity_eV": 4.28}, "film": {"formula": "AlNbO4", "space_group": "C2/m", "lattice_lengths_A": [12.107, 3.755, 6.469], "face": "(20-1)", "cells_in_the_ending": 1, "outer_planes_before_relaxing": "O, Nb at 0.6 Å, O₂ at 1.7 Å, AlO at 2.4 Å (the cut goes through a plane of Nb₂O, and leaves it partly filled, with Nb)", "on_the_relaxed_bare_face": "each element's outermost atom lies at a depth of 0.0 Å for O, 0.7 Å for Nb and 2.9 Å for Al", "note": "The lattice lengths are the unstrained crystal's, and the bare levels the strained film's.", "hse06_gap_eV": 5.12, "r2scan_rvv10_gap_without_spin_orbit_coupling_eV": 4.04, "spin_orbit_coupling_included": true, "bare_ionisation_energy_eV": 7.07, "bare_electron_affinity_eV": 1.95}, "fit": "2 cells of AlNbO₄(20-1) on 2 of Te(10-10), with [010] along [1-21-3], in 53.2 Å² and 132 atoms; the film is strained by −0.2% and −3.9% in the plane and +2.2% along its normal", "values": {"valence_offset_eV": -1.85, "conduction_offset_eV": 2.86, "work_of_separation_J_per_m2": 0.26, "shortest_distance_across_A": 3.11, "interface_dipole_eV": 0.53, "alignment": "straddling (type I), with the lower conduction edge in Te and the higher valence edge in Te"}, "standard_errors": {}, "definitions": {"valence_offset_eV": "The film's valence edge less the substrate's.", "conduction_offset_eV": "The film's conduction edge less the substrate's.", "work_of_separation_J_per_m2": "The energy to part the interface into two relaxed slabs, with the film still strained.", "shortest_distance_across_A": "The shortest distance between an atom of the substrate and one of the film.", "interface_dipole_eV": "How far joining raises the film's levels against the substrate's, from where a common vacuum level puts them."}, "search": ["the learned potential PET-MAD, with D3's dispersion, relaxed 32 placings, and has a work of separation of 0.27 J/m² for this one", "Te ends, before relaxing and in one cell of its face, in Te, Te at 1.0 Å, Te at 2.1 Å", "AlNbO₄ ends, before relaxing and in one cell of its face, in O, Nb at 0.6 Å, O₂ at 1.7 Å, AlO at 2.4 Å (the cut goes through a plane of Nb₂O, and leaves it partly filled, with Nb)"], "other_endings": [], "bonding": "shortest distance across 3.11 Å (O–Te, the film's atom first); contacts within 1.17 times their covalent radii and 0.7 Å of both atoms' shortest: Nb–Te 1.9 per nm² at 3.22 Å", "structure": {"cell_A": [[4.467, 5.95, 0.0], [-4.467, 5.95, 0.0], [0.0, 0.0, 60.48]], "symbols": "Te Te Te Te Te Te Te Te Te Te Te Te Te Te Te Te Te Te Te Te Te Te Te Te Te Te Te Te Te Te Te Te Te Te Te Te O Nb O O O Al Al O O O O Nb Nb O O O O Al Al O O O O Nb Nb O O O O Al Al O O O O Nb Nb O O O O Al Al O O O Nb O O Nb O O O Al Al O O O O Nb Nb O O O O Al Al O O O O Nb Nb O O O O Al Al O O O O Nb Nb O O O O Al Al O O O Nb O", "substrate_atoms": 36, "positions_from_the_learned_potential_A": [[-1.72, 5.84, 7.61], [1.07, 1.9, 8.52], [2.82, 3.88, 9.63], [-3.89, 5.94, 11.53], [-1.18, 7.93, 12.54], [0.59, 3.97, 13.57], [-1.64, 5.95, 15.39], [1.05, 1.98, 16.41], [2.83, 3.97, 17.44], [-3.87, 5.95, 19.25], [-1.18, 7.93, 20.28], [0.59, 3.97, 21.31], [-1.64, 5.95, 23.12], [1.05, 1.98, 24.15], [2.82, 3.97, 25.15], [-3.95, 6.01, 27.09], [-1.23, 7.98, 28.09], [0.69, 4.02, 28.89], [2.75, 5.84, 7.61], [1.07, 7.85, 8.52], [-1.65, 3.88, 9.63], [0.57, 5.94, 11.53], [-1.18, 1.98, 12.54], [0.59, 9.92, 13.57], [2.83, 5.95, 15.39], [1.05, 7.93, 16.41], [-1.64, 3.97, 17.44], [0.59, 5.95, 19.25], [-1.18, 1.98, 20.28], [0.59, 9.92, 21.31], [2.83, 5.95, 23.12], [1.05, 7.93, 24.15], [-1.68, 3.99, 25.18], [0.61, 6.1, 26.97], [-1.2, 2.06, 28.16], [0.33, 10.02, 29.13], [2.18, 5.36, 52.87], [3.35, 6.8, 52.13], [0.07, 11.8, 51.21], [2.34, 7.61, 50.94], [0.3, 9.26, 50.19], [-3.34, 5.01, 49.99], [1.6, 8.27, 49.34], [-1.98, 3.98, 49.14], [-3.96, 5.51, 48.36], [2.83, 7.28, 48.38], [0.91, 8.8, 47.52], [3.86, 6.44, 47.19], [-2.52, 4.39, 46.96], [2.69, 5.0, 46.62], [0.77, 6.54, 45.79], [-3.62, 5.3, 45.79], [3.37, 6.82, 45.07], [1.98, 5.54, 44.87], [-4.23, 5.8, 44.12], [3.31, 4.52, 43.92], [1.37, 6.03, 43.2], [-3.02, 4.8, 43.21], [3.98, 6.36, 42.38], [-1.98, 3.97, 42.02], [2.78, 4.93, 41.81], [1.29, 8.49, 41.45], [-0.64, 10.04, 40.62], [1.67, 5.83, 40.62], [-2.51, 4.38, 39.91], [0.57, 9.05, 39.71], [1.06, 6.33, 38.95], [1.9, 8.03, 38.76], [-0.04, 9.54, 38.04], [2.27, 5.33, 38.04], [-1.89, 3.9, 37.22], [3.32, 4.5, 36.86], [1.41, 8.41, 36.64], [4.37, 6.05, 36.31], [2.44, 7.56, 35.46], [0.3, 9.33, 35.47], [2.79, 4.92, 34.71], [3.68, 6.58, 34.49], [-0.33, 9.84, 33.85], [-3.96, 5.58, 33.64], [2.92, 7.18, 32.9], [0.71, 8.97, 32.66], [1.91, 8.04, 31.73], [0.85, 6.57, 30.96], [-0.06, 2.38, 52.87], [1.12, 3.82, 52.13], [-2.16, 8.82, 51.21], [0.1, 4.64, 50.94], [-1.93, 6.28, 50.19], [-1.1, 7.98, 49.99], [-0.64, 5.29, 49.34], [0.25, 6.96, 49.14], [-1.73, 8.49, 48.36], [0.6, 4.31, 48.38], [-1.33, 5.82, 47.52], [1.63, 3.47, 47.19], [-0.29, 7.37, 46.96], [0.46, 2.02, 46.62], [-1.47, 3.56, 45.79], [-1.39, 8.28, 45.79], [1.13, 3.85, 45.07], [-0.26, 2.57, 44.87], [-2.0, 8.77, 44.12], [1.08, 1.55, 43.92], [-0.87, 3.06, 43.2], [-0.79, 7.78, 43.21], [1.74, 3.38, 42.38], [0.25, 6.95, 42.02], [0.55, 1.95, 41.81], [-0.94, 5.51, 41.45], [-2.88, 7.07, 40.62], [-0.56, 2.86, 40.62], [-0.27, 7.35, 39.91], [-1.67, 6.07, 39.71], [-1.17, 3.35, 38.95], [-0.33, 5.05, 38.76], [-2.28, 6.56, 38.04], [0.04, 2.36, 38.04], [0.35, 6.88, 37.21], [1.09, 1.53, 36.86], [-0.83, 5.43, 36.64], [2.13, 3.07, 36.31], [0.2, 4.58, 35.46], [-1.92, 6.36, 35.45], [0.55, 1.94, 34.69], [1.43, 3.61, 34.49], [-2.56, 6.86, 33.82], [-1.75, 8.58, 33.64], [0.72, 4.32, 32.89], [-1.52, 6.08, 32.56], [-0.3, 5.1, 31.68], [-1.41, 3.55, 31.12]], "relaxed_positions_A": [[-1.72, 5.84, 7.61], [1.07, 1.9, 8.52], [2.82, 3.88, 9.63], [-3.89, 5.94, 11.53], [-1.18, 7.93, 12.54], [0.59, 3.97, 13.57], [-1.64, 5.95, 15.39], [1.05, 1.98, 16.41], [2.83, 3.97, 17.44], [-3.87, 5.95, 19.25], [-1.18, 7.93, 20.28], [0.59, 3.97, 21.31], [-1.64, 5.95, 23.12], [1.05, 1.98, 24.15], [2.88, 3.97, 25.12], [-3.91, 5.98, 27.0], [-1.27, 7.95, 27.95], [0.68, 3.97, 28.81], [2.75, 5.84, 7.61], [1.07, 7.85, 8.52], [-1.65, 3.88, 9.63], [0.57, 5.94, 11.53], [-1.18, 1.98, 12.54], [0.59, 9.92, 13.57], [2.83, 5.95, 15.39], [1.05, 7.93, 16.41], [-1.64, 3.97, 17.44], [0.59, 5.95, 19.25], [-1.18, 1.98, 20.28], [0.59, 9.92, 21.31], [2.83, 5.95, 23.12], [1.05, 7.93, 24.15], [-1.6, 4.0, 25.15], [0.65, 6.02, 26.95], [-1.28, 2.04, 27.98], [0.4, 9.98, 28.97], [2.18, 5.35, 52.86], [3.35, 6.8, 52.12], [0.08, 11.79, 51.2], [2.34, 7.61, 50.93], [0.31, 9.25, 50.18], [-3.34, 5.01, 49.98], [1.6, 8.26, 49.33], [-1.98, 3.98, 49.13], [-3.96, 5.51, 48.35], [2.83, 7.28, 48.37], [0.91, 8.79, 47.51], [3.86, 6.44, 47.18], [-2.52, 4.39, 46.96], [2.69, 4.99, 46.61], [0.77, 6.53, 45.78], [-3.62, 5.3, 45.78], [3.37, 6.82, 45.06], [1.98, 5.54, 44.87], [-4.23, 5.79, 44.11], [3.31, 4.52, 43.92], [1.37, 6.03, 43.19], [-3.02, 4.8, 43.2], [3.98, 6.36, 42.37], [-1.98, 3.97, 42.01], [2.78, 4.92, 41.8], [1.3, 8.49, 41.44], [-0.64, 10.04, 40.61], [1.67, 5.83, 40.62], [-2.51, 4.37, 39.9], [0.57, 9.05, 39.7], [1.06, 6.32, 38.94], [1.9, 8.02, 38.75], [-0.04, 9.54, 38.03], [2.27, 5.33, 38.04], [-1.88, 3.9, 37.21], [3.32, 4.5, 36.85], [1.4, 8.41, 36.64], [4.37, 6.04, 36.3], [2.45, 7.56, 35.48], [0.3, 9.33, 35.46], [2.78, 4.92, 34.71], [3.67, 6.58, 34.5], [-0.34, 9.84, 33.84], [-3.97, 5.59, 33.63], [2.9, 7.19, 32.92], [0.69, 8.98, 32.63], [1.9, 8.03, 31.73], [0.86, 6.55, 30.95], [-0.06, 2.38, 52.86], [1.12, 3.82, 52.12], [-2.16, 8.82, 51.2], [0.11, 4.64, 50.93], [-1.93, 6.28, 50.18], [-1.1, 7.98, 49.98], [-0.63, 5.29, 49.33], [0.25, 6.95, 49.13], [-1.73, 8.48, 48.35], [0.6, 4.31, 48.37], [-1.33, 5.82, 47.51], [1.63, 3.47, 47.18], [-0.28, 7.36, 46.96], [0.46, 2.02, 46.61], [-1.47, 3.56, 45.78], [-1.39, 8.27, 45.78], [1.14, 3.84, 45.06], [-0.26, 2.57, 44.87], [-2.0, 8.77, 44.11], [1.08, 1.54, 43.92], [-0.87, 3.06, 43.19], [-0.79, 7.77, 43.2], [1.74, 3.38, 42.37], [0.26, 6.95, 42.01], [0.55, 1.95, 41.8], [-0.94, 5.51, 41.44], [-2.87, 7.06, 40.61], [-0.56, 2.85, 40.62], [-0.27, 7.35, 39.9], [-1.66, 6.07, 39.7], [-1.17, 3.35, 38.94], [-0.33, 5.05, 38.75], [-2.28, 6.56, 38.03], [0.04, 2.35, 38.04], [0.35, 6.87, 37.21], [1.09, 1.53, 36.85], [-0.84, 5.44, 36.63], [2.12, 3.07, 36.29], [0.21, 4.58, 35.46], [-1.93, 6.37, 35.44], [0.55, 1.94, 34.69], [1.42, 3.61, 34.48], [-2.56, 6.87, 33.82], [-1.76, 8.58, 33.62], [0.7, 4.3, 32.88], [-1.52, 6.07, 32.55], [-0.31, 5.09, 31.66], [-1.42, 3.54, 31.06]], "largest_force_eV_per_A": 0.057}, "notes_on_the_results": {"warnings": ["AlNbO₄'s bare levels, and so the dipole, are those of its partly filled plane, and may be far from a real surface's. So may the line-up, where the crystals hardly bond."]}, "run_times": ["structure search with the learned potential PET-MAD and D3 (132 atoms): 313 s on 16 vCPUs (Intel Xeon).", "r²SCAN+rVV10 potentials and edges of a bulk crystal in our DFT code, 2 runs (3 to 12 atoms): 4 to 6 s each on 16 vCPUs (AMD EPYC).", "HSE06 band edges of a bulk crystal in our DFT code, 2 runs (3 to 12 atoms): 7 to 10 s each on 16 vCPUs (AMD EPYC).", "r²SCAN+rVV10 relaxation of a slab in our DFT code, 3 runs (36 to 132 atoms): 42 to 269 s each on 16 vCPUs (AMD EPYC, Intel Xeon).", "r²SCAN+rVV10 single point of a slab in our DFT code, 3 runs (36 to 132 atoms): 41 to 509 s each on 16 vCPUs (Intel Xeon)."]}